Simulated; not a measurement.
{"formula": "La3TcO7", "space_group": "Cmcm", "property": "magnetic ordering temperature, exchange couplings and magnons", "method": {"name": "r²SCAN linear response, with a classical Monte Carlo", "program": "The DFT code and UppASD 6.0.2"}, "notes": ["These values belong to the calculated collinear order, which may well not be the real one, and another order would have others.", "The spins are turned slightly, with all the electrons free to relax, and the energy is mapped on E = −Σ J e·e over pairs of unit vectors, so a positive J favours parallel spins.", "The magnons are from linear spin-wave theory without anisotropy.", "The Curie–Weiss temperature is much rougher than an ordering temperature, and can have the wrong sign where couplings compete.", "A coupling's neighbours are the number of such pairs that an atom of its first site has, on average.", "With the same couplings, quantum spins S would have mean-field and Curie–Weiss temperatures (S + 1)/S times as large as these classical ones.", "The remaining notes are on the crystal's structure and ground state.", "r²SCAN can choose the wrong magnetic order, or give one to a crystal that really has none."], "caution": "Some of these results are doubtful; see the notes after them.", "values": {"neel_temperature_K": null, "mean_field_temperature_K": 166, "curie_weiss_temperature_K": -140, "model_keeps_the_order": true, "magnon_bandwidth_meV": 50, "fastest_magnon_speed_km_per_s": 27, "slowest_magnon_speed_km_per_s": 3.8, "mean_spins_with_what_they_induce_μB": {"Tc": 1.85}, "chief_couplings": [{"pair": "Tc–Tc", "distance_Å": 3.86, "neighbours": 2, "spins": "opposed", "J_meV": -19.8}, {"pair": "Tc–Tc", "distance_Å": 6.7, "neighbours": 4, "spins": "parallel", "J_meV": 0.43}, {"pair": "Tc–Tc", "distance_Å": 7.73, "neighbours": 2, "spins": "parallel", "J_meV": 0.9}, {"pair": "Tc–Tc", "distance_Å": 7.73, "neighbours": 8, "spins": "opposed", "J_meV": 0.0}]}, "structure": {"cell": {"a": 11.15, "b": 7.433, "c": 7.728}, "sites": [["La", "4a", 0, 0, 0], ["La", "8g", 0.2189, 0.3148, 0.25], ["Tc", "4b", 0, 0.5, 0], ["O", "4c", 0, 0.4247, 0.25], ["O", "8g", 0.1299, 0.0295, 0.25], ["O", "16h", 0.1232, 0.3181, 0.5393]], "relaxed_in": "r²SCAN", "starting_structure": "a guess, made by putting other elements into another crystal's structure, and relaxing or resizing it with learned potentials"}, "ground_state": {"method": "r²SCAN", "program": "dft", "energy_above_hull_meV_per_atom": 6, "magnetic_order": "antiferromagnetic"}, "notes_on_the_results": {"notes": ["In this calculation it is an insulator, with a gap of 0.37 eV. That is judged on a k-mesh, between whose points so narrow a gap may close.", "All of one atom's couplings add up to: Tc +42.8 meV. In such a sum each counts as positive where it favours this order. The model fades them out between 7 and 14 Å, and each sum is of the faded ones, though the chief couplings are given whole. In the model, parallel spins lie 40 meV per spin above this order, with the structure held.", "In the model this order is stable against every small turn, so no spiral, canting or other order lies lower.", "In a classical Monte Carlo (UppASD) it orders at 42 K, against 166 K in mean field. Its couplings of over a twentieth of the strongest join the spins only into chains. The Monte Carlo's figure then rests on what little holds the order together, and on the shape of the sample that was simulated, so it isn't given as a value. Whether and where the real crystal orders would also depend on quantum fluctuations and on the anisotropy, which is left out.", "The response is on a k-mesh of 90 points, with a smearing of 0.05 eV.", "The remaining notes are on the crystal's structure and ground state.", "Without a U, the gap in r²SCAN of a compound with moments on an open d shell can be several times too narrow."]}, "run_times": {"this_property": ["r²SCAN single point (22 atoms, 48 k-points, spin-polarised, light settings): 10 s on 16 vCPUs (Intel Xeon).", "r²SCAN single point with exchange couplings (22 atoms, 90 k-points, spin-polarised): 6.7 min on 16 vCPUs (Intel Xeon).", "UppASD, classical Heisenberg Monte Carlo temperature scan with the model's ground state and spin waves (2 spins and 82 couplings per cell, supercells of some thousands of spins): 1.9 min on 2 vCPUs (AMD EPYC).", "Together these used 1.9 vCPU-hours."]}}